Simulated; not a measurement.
{"series": "Adsorption of BuNH2 on bare oxides", "what_changes": "the oxide", "about": "These values are gathered from the members' own records, and the series may have further members that aren't given here. A pair of members is compared in the methods that have both. The methods disagree on it if two put it in opposite orders, each by more than any stated margin, and it's otherwise too close to tell if one is within that margin. Signs are counted likewise. A percentage is null where the mean size is within the margin. Agreement between methods doesn't show that they're right.", "quantities": [{"quantity": "adsorption energy, in eV", "methods_and_checks": ["Plane-wave PAW DFT, with one adsorbate in a periodic slab's cell. A learned potential proposed the poses, r²SCAN+rVV10 relaxed the best, and the other functionals took its lowest structure, which they relaxed again on metals and left as it was elsewhere, so another form may be lower in them. Each value is for the lowest structure found in which the adsorbate stays whole, counted from the clean slab and the free adsorbate, and is negative for binding. A member that reacted in every start, or in effect in its lowest structure, is missing. Reactions weren't searched for and no barrier was calculated, so a member with no remark on a lower product may be only metastable too. Members can also differ in their cell, as each one's coverage shows, and unlike surfaces in their slab's thickness and in how fully they're ended."], "members": [{"member": "bare Cu₂O(111)", "note": "0.8 per nm²; N bonded to the surface's Cu at 1.92 Å; counted from another form of the clean slab, 0.11 eV below its first in r²SCAN+rVV10", "r²SCAN+rVV10": -2.07, "rev-vdW-DF2": -1.87, "RPBE-D3": -2.15, "HSE06-D3": -2.19, "ωB97M-V": -2.22}, {"member": "bare α-MoO₃(010)", "note": "0.8 per nm²; N bonded to the surface's Mo at 2.29 Å, hydrogen-bonded", "r²SCAN+rVV10": -0.65, "rev-vdW-DF2": -0.53, "RPBE-D3": -0.48, "HSE06-D3": -0.5, "ωB97M-V": -0.47}, {"member": "bare monoclinic WO₃(001)", "note": "0.9 per nm²; N bonded to the surface's W at 2.34 Å, hydrogen-bonded", "r²SCAN+rVV10": -1.88, "rev-vdW-DF2": -1.64, "RPBE-D3": -1.53, "HSE06-D3": -1.73, "ωB97M-V": -1.9}], "agreement": {"margin": 0.05, "all methods": {"on_each_member's_sign": {"agree": 3, "disagree": 0}, "on_each_pair's_order": {"agree": 3, "disagree": 0}}, "rev-vdW-DF2 against r²SCAN+rVV10": {"on_each_member's_sign": {"agree": 3, "disagree": 0}, "on_each_pair's_order": {"agree": 3, "disagree": 0}, "mean_difference": 0.187, "mean_absolute_difference_as_percent_of_the_mean_size": 12.2, "mean_absolute_difference_in_changes_between_members_as_percent_of_their_mean_size": 8.5}, "RPBE-D3 against r²SCAN+rVV10": {"on_each_member's_sign": {"agree": 3, "disagree": 0}, "on_each_pair's_order": {"agree": 3, "disagree": 0}, "mean_difference": 0.147, "mean_absolute_difference_as_percent_of_the_mean_size": 13.0, "mean_absolute_difference_in_changes_between_members_as_percent_of_their_mean_size": 30.3}, "HSE06-D3 against r²SCAN+rVV10": {"on_each_member's_sign": {"agree": 3, "disagree": 0}, "on_each_pair's_order": {"agree": 3, "disagree": 0}, "mean_difference": 0.06, "mean_absolute_difference_as_percent_of_the_mean_size": 9.1, "mean_absolute_difference_in_changes_between_members_as_percent_of_their_mean_size": 19.0}, "ωB97M-V against r²SCAN+rVV10": {"on_each_member's_sign": {"agree": 3, "disagree": 0}, "on_each_pair's_order": {"agree": 3, "disagree": 0}, "mean_difference": 0.00333, "mean_absolute_difference_as_percent_of_the_mean_size": 7.6, "mean_absolute_difference_in_changes_between_members_as_percent_of_their_mean_size": 23.2}}}]}